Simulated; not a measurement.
{"property": "ideal shear strength", "host": "NbSi2", "host_structure": "C40", "load": "shear on (1 1 -2 0) along [0 0 0 1]", "series": ["Ideal strengths of C40 NbSi2", "The ideal strength of C40 crystals in shear on (1 1 -2 0) along [0 0 0 1]"], "definition": "The crystal's (1 1 -2 0) planes, whose normal is z, are sheared evenly towards [0 0 0 1], which is x, with its atoms and the other five stresses relaxed. The ideal strength is the first peak of the true stress against the engineering strain, along a path that keeps the cell's periodicity and the symmetry that the load leaves. It is an upper bound for a crystal with no defects, and real ones usually fail far below it.", "method": "r²SCAN, PBEsol and RPBE each relaxed the crystal and followed its own path, in VASP 6.6.1 (a patched build), in a cell of 9 atoms with 972 k-points and Methfessel–Paxton smearing of 0.2 eV. All values are from plane waves to 600 eV and the PAW datasets Nb_sv_GW and Si. Stresses were corrected for the basis's Pulay stress. An optimiser of ours relaxed whatever the load's symmetry leaves free, until what was left should change the stress by about 1% or 0.02 GPa, though a point, even the peak, can be some 6% high where the crystal is about to give way. The highest point was then nudged, within that symmetry, and relaxed again more tightly. A fall of under 2% or 0.12 GPa isn't counted as a peak. The peak is the highest calculated point, so its strain can be off by half a step, and its stress can be about 2% low. The runs had no spin, and at the highest stress a start from parallel moments found no lower state. r²SCAN's path was tested near its highest stress, and further back if it was unstable there. The test took the phonons by finite displacements (Phonopy), at Γ alone, and long waves in every direction from the elastic constants under that stress. It misses instabilities at other wavevectors, and any that has healed by that strain. Wavevectors are in the conventional cell's reciprocal vectors. There is no spin–orbit coupling, zero-point motion or temperature.", "known_errors": "On the cases calculated so far, the main method missed its check against published measurements, most of them taken from abstracts or at second hand: a crystal's lowest limit in shear differed from the stress at an indenter's first pop-in by 38% (1.9 GPa) at the median of 22 crystals, and was the higher in 12, and the order was right in 83% of the pairs whose measurements differ by over 30%. In a sample of cases, a finer k-mesh with less smearing moved most peaks by under 1%, but several metals' by up to 7%. Where a curve pauses, the mesh can also decide whether that pause counts as the first peak, and so change the value severalfold. Single points in a second code, our DFT code, on the same structures gave most peak stresses within 2%, and all over 1 GPa within 6%. A metal's first slope is less certain than its peak. ", "peak_stress_GPa": {"r2SCAN": 24.0, "PBEsol": 22.4, "RPBE": 21.0}, "agreement": "The methods span 3 GPa, or 13% of their mean size.", "strain_at_the_peak_percent": {"r2SCAN": 21.0, "PBEsol": 21.0, "RPBE": 21.0}, "how_the_path_ends": {"r2SCAN, PBEsol and RPBE": "The stress passes through a smooth peak."}, "earlier_instability": "In r²SCAN the path becomes unstable at about 20.8% strain and 23.8 GPa, which is 99% of its highest stress, by a long elastic wave that runs along about (-1, 0, 0.1) in x, y and z and moves the atoms along (-0.2, 0, -1). Beyond that the crystal would leave this path. It may fail there, or turn into a less symmetric form that carries more, which wasn't followed.", "peak_stress_over_modulus_under_this_load_r2SCAN": 0.165, "unstrained_crystal": {"space_group": "P6_222 (180)", "conventional_cell_to_which_the_indices_refer": {"r2SCAN": {"a_ang": 4.795, "c_ang": 6.58, "gamma": 120.0}, "PBEsol": {"a_ang": 4.77, "c_ang": 6.575, "gamma": 120.0}, "RPBE": {"a_ang": 4.832, "c_ang": 6.639, "gamma": 120.0}}, "modulus_under_this_load_from_the_elastic_constants_r2SCAN_GPa": 146, "the_same_from_a_parabola_through_the_path's_first_three_points_r2SCAN_GPa": 146, "structure_r2SCAN": {"cell_ang": [[0.0, 4.153, 2.398], [0.0, -4.153, 2.398], [6.58, 0.0, 0.0]], "atoms_ang": ["Nb 3.290 2.076 1.199", "Nb 1.097 -2.077 1.199", "Nb 5.483 0.000 2.398", "Si 3.290 -0.658 1.139", "Si 1.097 -0.658 3.657", "Si 5.483 -2.838 2.398", "Si 3.290 0.658 3.657", "Si 1.097 0.658 1.139", "Si 5.483 2.838 2.398"]}}, "path_r2SCAN": {"columns": ["strain_percent", "stress_GPa", "energy_meV_per_atom", "volume_change_percent", "strain_along_z_percent", "the_Si–Si_bond_that_stretches_most_ang"], "rows": ["0.0 | 0.0 | 0.0 | 0.0 | 0.0 | 2.557", "1.4 | 2.04 | 1.3 | 0.0 | 0.0 | 2.567", "3.5 | 5.07 | 8.1 | 0.0 | 0.0 | 2.582", "7.0 | 10.0 | 32.1 | 0.1 | 0.2 | 2.607", "10.5 | 14.7 | 71.4 | 0.4 | 0.4 | 2.636", "14.0 | 18.8 | 124.7 | 0.7 | 0.8 | 2.666", "17.5 | 22.1 | 189.7 | 1.2 | 1.2 | 2.7", "21.0 | 24.0 | 262.8 | 1.7 | 1.6 | 2.743", "21.9 | 23.9 | 281.6 | 1.8 | 1.6 | 2.754", "22.8 | 9.8 | 291.8 | 1.8 | 0.2 | 2.667", "24.5 | 7.8 | 303.5 | 2.2 | -0.4 | 2.633"]}, "tests_of_stability_r2SCAN": {"columns": ["strain_percent", "lowest_phonon", "stiffness_of_the_softest_long_wave_GPa"], "rows": ["14.0 | 3.67 THz at Γ | 101.6", "17.5 | 3.29 THz at Γ | 69.4", "21.0 | 2.46 THz at Γ | -5.2"]}, "path_PBEsol_strain_percent_and_stress_GPa": "0.0 0.0; 1.4 1.93; 3.5 4.82; 7.0 9.53; 10.5 14.0; 14.0 17.9; 17.5 21.0; 19.9 22.2; 21.0 22.4; 21.9 21.6; 22.8 11.4; 24.5 8.66", "path_RPBE_strain_percent_and_stress_GPa": "0.0 0.0; 1.4 1.83; 3.5 4.56; 7.0 8.99; 10.5 13.2; 14.0 16.8; 17.5 19.7; 20.3 21.0; 21.0 21.0; 21.4 20.9; 21.9 20.1; 22.8 9.46; 24.5 7.36", "at_the_highest_stress_r2SCAN": {"space_group": "C2 (5)", "stresses_xx_yy_zz_yz_xz_xy_GPa_tension_positive": [0.01, -0.01, 0.01, 0.0, 24.0, 0.0], "bonds_in_the_cell_with_their_lengths_unstrained_and_here_ang": ["2 Si–Si: 2.56 to 2.74", "2 Si–Si: 2.63 to 2.80", "2 Nb–Si: 2.61 to 2.75", "2 Nb–Si: 2.61 to 2.72", "2 Nb–Si: 2.73 to 2.83", "4 Nb–Si: 2.73 to 2.82", "2 Si–Si: 2.84 to 2.93", "12 more sets", "2 Si–Si: 2.84 to 2.76", "2 Si–Si: 2.56 to 2.46", "2 Nb–Si: 2.61 to 2.50"], "new_neighbours_ang": ["1 Si–Si: 2.75", "1 Si–Si: 2.89", "1 Nb–Nb: 2.91", "2 Si–Si: 2.93", "2 Nb–Nb: 2.98"], "structure": {"cell_ang": [[0.504, 4.132, 2.436], [0.504, -4.132, 2.436], [6.618, 0.0, 0.0]], "atoms_ang": ["Nb 3.619 2.131 1.302", "Nb 1.296 -2.001 1.134", "Nb 6.019 -0.105 2.436", "Si 3.575 -0.628 1.281", "Si 1.844 -0.628 3.592", "Si 6.019 -2.972 2.436", "Si 4.042 0.749 3.776", "Si 1.377 0.749 1.096", "Si 6.019 2.705 2.436"]}}, "run_times": ["r²SCAN relaxation of the crystal, in VASP (9 atoms): 661 s on 32 vCPUs (AMD EPYC).", "r²SCAN relaxations along the path, in VASP, 4 runs (9 atoms): 829 to 2,353 s each on 32 vCPUs (AMD EPYC).", "r²SCAN single point at the peak, and a trial of moments, in VASP (9 atoms): 485 s on 32 vCPUs (Intel Xeon).", "r²SCAN phonons and stiffness of the unstrained crystal, in VASP (36 atoms): 7,608 s on 32 vCPUs (AMD EPYC).", "r²SCAN phonons and stiffness of the strained crystal, in VASP, 3 runs (9 atoms): 4,575 to 5,591 s each on 32 vCPUs (AMD EPYC).", "PBEsol relaxation of the crystal, in VASP (9 atoms): 106 s on 32 vCPUs (Intel Xeon).", "PBEsol relaxations along the path, in VASP, 2 runs (9 atoms): 1,058 to 1,595 s each on 32 vCPUs (AMD EPYC, Intel Xeon).", "RPBE relaxation of the crystal, in VASP (9 atoms): 180 s on 32 vCPUs (AMD EPYC).", "RPBE relaxations along the path, in VASP, 3 runs (9 atoms): 380 to 1,482 s each on 32 vCPUs (AMD EPYC, Intel Xeon)."]}